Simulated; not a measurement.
{"formula": "Na3Cu3As2", "space_group": "R-3m", "property": "orbital make-up of the electronic states", "method": {"name": "r²SCAN, with Löwdin's projections of the states", "program": "our DFT code", "known_error": "In our tests on 61 crystals, our DFT code and VASP agreed within 0.05 eV on a centre and 1 point on a share nine times in ten, but another choice of orbitals often changes a share by 10 to 60% of itself, and typically moves a centre by 0.1 eV, or by 0.3 for an early metal's d and 0.7 for a metal's p."}, "notes": ["Our DFT code projects the states on free atoms' orbitals, made orthogonal by Löwdin's method, and our own script averages over energy, so counts and shares are approximate.", "A shell's centre is the mean energy of the middle 80% of its filled states, over all its element's atoms, and its marks are the means around their 10% and 90% points. Its count includes its share of the bonds, so a formally empty shell has one too.", "Energies are from the valence-band top, and states are counted down to −12 eV, or −17 for As 4s and As 4p. A shell may have gaps between its marks, so its centre is a mean and needn't be a level. Weight in a distant band can pull a mark far out, and the centre too.", "The shares of the highest filled and the lowest empty state are means over any states that are degenerate with them. Those within 0.3 eV can differ, since a flatter band nearby can outweigh that state."], "caution": "Some of these results are doubtful; see the notes after them.", "values": {"filled_shells": {"Cu 3d": {"electrons_per_atom": 9.8, "centre_eV": -2.71, "lower_mark_eV": -3.8, "upper_mark_eV": -1.6}, "As 4s": {"electrons_per_atom": 1.7, "centre_eV": -10.72, "lower_mark_eV": -11.4, "upper_mark_eV": -6.1}, "As 4p": {"electrons_per_atom": 4.4, "centre_eV": -2.54, "lower_mark_eV": -4.7, "upper_mark_eV": -0.7}}, "shares_within_0.3_eV_of_the_valence_band_top_percent": {"As 4p": 47, "Cu 3d": 40, "the rest": 13}, "shares_within_0.3_eV_of_the_conduction_band_bottom_percent": {"As 4p": 8, "Cu 3d": 4, "As 4s": 3, "the rest": 85}, "shares_of_the_highest_filled_state_percent": {"As 4p": 48, "Cu 3d": 41, "the rest": 11}, "shares_of_the_lowest_empty_state_percent": {"As 4p": 9, "As 4s": 5, "the rest": 87}}, "structure": {"cell": {"a": 5.209, "c": 19.732}, "sites": [["Na", "3a", 0, 0, 0], ["Na", "6c", 0, 0, 0.4104], ["Cu", "9d", 0.5, 0, 0.5], ["As", "6c", 0, 0, 0.2581]], "relaxed_in": "r²SCAN", "starting_structure": "a guess, made by putting other elements into another crystal's structure, and relaxing or resizing it with learned potentials"}, "ground_state": {"method": "r²SCAN", "program": "our DFT code", "energy_above_hull_meV_per_atom": 0, "magnetic_order": "none"}, "notes_on_the_results": {"notes": ["The rest of the states lies in shells that aren't named, such as most elements' outer s, or in no orbital, as between the atoms. At the conduction-band bottom it is so large that the named shells are a poor description. Most metals' empty p shells aren't projected on, so their neighbours' counts and shares take in part of that weight.", "The remaining notes are on the crystal's structure and ground state.", "In r²SCAN, a gap as narrow as this crystal's is often half the real one, or less."]}, "run_times": {"this_property": ["Our DFT code, r²SCAN single point with density of states (8 atoms, 7×7×7 k-mesh, 13×13×13 k-mesh for the density of states): 11 s on 16 vCPUs (AMD EPYC)."]}}